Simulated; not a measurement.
{"formula": "Cs2Be3Se4", "space_group": "Ibam", "property": "orbital make-up of the electronic states", "method": {"name": "r²SCAN, with Löwdin's projections of the states", "program": "our DFT code", "known_error": "In our tests on 61 crystals, our DFT code and VASP agreed within 0.05 eV on a centre and 1 point on a share nine times in ten, but another choice of orbitals often changes a share by 10 to 60% of itself, and typically moves a centre by 0.1 eV, or by 0.3 for an early metal's d and 0.7 for a metal's p."}, "notes": ["Our DFT code projects the states on free atoms' orbitals, made orthogonal by Löwdin's method, and our own script averages over energy, so counts and shares are approximate.", "A shell's centre is the mean energy of the middle 80% of its filled states, over all its element's atoms, and its marks are the means around their 10% and 90% points. Its count includes its share of the bonds, so a formally empty shell has one too.", "Energies are from the valence-band top, and states are counted down to −17 eV. A shell may have gaps between its marks, so its centre is a mean and needn't be a level. Weight in a distant band can pull a mark far out, and the centre too.", "The shares of the highest filled and the lowest empty state are means over any states that are degenerate with them. Those within 0.3 eV can differ, since a flatter band nearby can outweigh that state.", "The empty d shell of Cs isn't projected on, so the other atoms' shares take in part of that weight.", "These states are calculated without spin–orbit coupling, which would split Cs 5p and Se 4p.", "The remaining notes are on the crystal's structure and ground state.", "The gap in r²SCAN is typically 20 to 30% too narrow, by our tests."], "caution": "Some of these results are doubtful; see the notes after them.", "values": {"filled_shells": {"Cs 5p": {"electrons_per_atom": 5.9, "centre_eV": -8.25, "lower_mark_eV": -8.8, "upper_mark_eV": -7.7}, "Se 4p": {"electrons_per_atom": 4.7, "centre_eV": -1.83, "lower_mark_eV": -4.0, "upper_mark_eV": -0.4}}, "shares_within_0.3_eV_of_the_valence_band_top_percent": {"Se 4p": 93, "the rest": 7}, "shares_within_0.3_eV_of_the_conduction_band_bottom_percent": {"Se 4p": 6, "the rest": 94}, "shares_of_the_highest_filled_state_percent": {"Se 4p": 95, "the rest": 5}, "shares_of_the_lowest_empty_state_percent": {"Se 4p": 6, "the rest": 94}}, "structure": {"cell": {"a": 5.604, "b": 11.077, "c": 14.378}, "sites": [["Cs", "8j", 0.2353, 0.378, 0], ["Be", "4a", 0, 0, 0.25], ["Be", "8g", 0, 0.2641, 0.25], ["Se", "16k", 0.2251, 0.1322, 0.1654]], "relaxed_in": "r²SCAN", "starting_structure": "a guess, made by putting other elements into another crystal's structure, and relaxing or resizing it with learned potentials"}, "ground_state": {"method": "r²SCAN", "program": "our DFT code", "energy_above_hull_meV_per_atom": 0, "magnetic_order": "none"}, "notes_on_the_results": {"notes": ["The highest energy at which Cs 5p holds most of the states is −7.66 eV, and the next band begins 3.20 eV above that.", "The rest of the states lies in shells that aren't named, such as most elements' outer s, or in no orbital, as between the atoms. At the conduction-band bottom it is so large that the named shells are a poor description. Most metals' empty p shells aren't projected on, so their neighbours' counts and shares take in part of that weight."]}, "run_times": {"this_property": ["Our DFT code, r²SCAN single point with density of states (18 atoms, 5×5×5 k-mesh, 11×11×11 k-mesh for the density of states): 35 s on 16 vCPUs (AMD EPYC)."]}}